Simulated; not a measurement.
{"formula": "Ba2V2TeO10", "space_group": "Pbca", "property": "effective masses", "method": {"name": "r²SCAN without spin–orbit coupling or phonons, as the bare bands' conductivity masses, averaged over each edge's carriers at 300 K", "program": "The DFT code and BoltzTraP2 26.3.1"}, "notes": ["A carrier's mass is the harmonic mean over directions.", "The distance to the next band is the least at one k-point, among the states within 0.1 eV of the edge.", "Coordinates of k are in the reciprocal axes of the conventional cell.", "The remaining notes are on the crystal's structure and ground state.", "In our tests on thirteen oxides of pentavalent V, the gap in r²SCAN was from 13% narrower than the measured one to 30% wider, and more often wider."], "caution": "Some of these results are doubtful; see the notes after them.", "structure": {"cell": {"a": 7.184, "b": 12.254, "c": 9.576}, "sites": [["Ba", "8c", 0.0219, 0.1454, 0.3954], ["V", "8c", 0.2235, 0.101, 0.7601], ["Te", "4a", 0, 0, 0], ["O", "8c", 0.0652, 0.5835, 0.8309], ["O", "8c", 0.0904, 0.1372, 0.9274], ["O", "8c", 0.1214, 0.5591, 0.3423], ["O", "8c", 0.2228, 0.2269, 0.6975], ["O", "8c", 0.2366, 0.5157, 0.6006]], "relaxed_in": "r²SCAN", "starting_structure": "a guess, made by putting other elements into another crystal's structure, and relaxing or resizing it with learned potentials"}, "values": {"electron_mass_mₑ": 6.5, "electron_masses_by_direction_mₑ": {"along a": 2.9, "along c": 13, "along b": 27}, "electron_density_of_states_mass_mₑ": 9.9, "effective_density_of_conduction_states_at_300_K_per_cm3": 7.8e+20, "conduction_bottom_at": "Γ", "distance_to_the_next_conduction_band_eV": 0.0, "hole_mass_mₑ": 8.7, "hole_masses_by_direction_mₑ": {"along a": 5.7, "along c": 7.9, "along b": 24}, "hole_density_of_states_mass_mₑ": 12, "effective_density_of_valence_states_at_300_K_per_cm3": 1.1e+21, "valence_top_at": "near k = (0.27, 0, 0.11)", "distance_to_the_next_valence_band_eV": 0.0}, "ground_state": {"method": "r²SCAN", "program": "dft", "energy_above_hull_meV_per_atom": 0, "magnetic_order": "none"}, "notes_on_the_results": {"notes": ["HSE06 puts the conduction bottom at zone-boundary point k = (0, 0.5, 0), so the electrons' masses may differ from these."], "on_the_method": {"known_error": "We have no test on bands as narrow as its electrons' and holes', whose masses depend strongly on the functional, and whose real carriers often hop as small polarons."}}, "run_times": {"this_property": ["r²SCAN single point with band energies, 6 runs (60 atoms, 12 k-points): from 12 s (bands at 2 k-points) to 2.7 min (bands at 320 k-points) on 16 vCPUs (AMD EPYC), summing to 8.0 min.", "BoltzTraP2, band interpolation and Boltzmann transport (60 atoms, 30 bands, 178 irreducible k-points): 5 s on 4 vCPUs (AMD EPYC).", "Together these used 2.1 vCPU-hours."]}}